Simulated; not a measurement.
{"material": "amorphous Ge₂₄Sb₁₇Si₁₄Se₂₂.₅Te₂₂.₅", "family": "chalcogenide glasses", "design": {"Ge": 24, "As": 0, "Sb": 17, "Si": 14, "Ga": 0, "chalcogens": {"Te": 50, "Se": 50}}, "nominal_atomic_percent": {"Ge": 24, "Sb": 17, "Si": 14, "Se": 22.5, "Te": 22.5}, "method": "One small cell of this glass, which a learned potential quenched from the melt. r²SCAN-D3 in the DFT code relaxed the atoms without spin, in a cell whose volume the potential had set, and HSE06 was run on the result. A gap lies between a cell's highest filled and lowest empty levels at Γ. The gap without tail states leaves about four orbitals per hundred atoms out of each band. The formation energy is from the elements' crystals, with no correction. The quench is many orders of magnitude faster than any real melt's, and the glass has no hydrogen or pores, so a deposited film may be denser or lighter. This composition may crystallise or unmix when it is really melted. In tests r²SCAN-D3 lowered the potential's resting cells by 20 to 75 meV/atom, so the potential's structures are approximate.", "check_against_measurements": "None of these values has been checked against measurements.", "atoms_in_the_cell": {"Ge": 19, "Sb": 14, "Se": 18, "Si": 11, "Te": 18}, "shows_crystalline_order": false, "formation_energy_ev_per_atom": -0.033, "r2scan_gap_ev": 0.705, "r2scan_gap_without_tail_states_ev": 1.2, "hse06_gap_ev": 0.964, "hse06_gap_without_tail_states_ev": 1.529, "relaxation": {"converged": true, "steps": 12, "energy_change_ev": -1.807, "largest_force_left_ev_per_angstrom": 0.052}, "structure_from_the_learned_potential": {"cubic_cell_side_angstrom": 13.553, "positions_angstrom": {"Ge": [[5.129, 11.645, 6.464], [10.265, 0.739, 11.997], [3.37, 5.245, 3.758], [0.67, 0.35, 0.045], [7.408, 9.038, 12.695], [0.73, 7.391, 12.098], [7.421, 12.479, 7.229], [2.458, 7.321, 4.803], [3.918, 10.387, 8.287], [0.072, 6.971, 4.442], [2.044, 10.949, 13.292], [2.434, 8.957, 2.956], [10.933, 5.28, 2.382], [2.762, 8.404, 7.096], [13.368, 6.067, 2.176], [13.206, 8.264, 8.554], [9.494, 13.232, 4.343], [10.531, 8.169, 11.007], [13.065, 3.063, 4.431]], "Sb": [[5.278, 4.169, 10.378], [3.146, 12.097, 10.308], [4.241, 0.577, 8.587], [8.164, 12.781, 12.898], [7.98, 12.254, 9.95], [6.562, 1.459, 10.069], [3.321, 1.193, 2.908], [5.941, 1.92, 3.979], [10.918, 7.333, 7.047], [0.328, 10.185, 1.887], [2.227, 5.182, 1.329], [12.124, 9.092, 5.018], [0.872, 3.534, 8.022], [8.634, 7.727, 5.001]], "Se": [[10.44, 11.582, 2.674], [12.953, 7.983, 0.715], [10.399, 1.653, 1.809], [6.193, 3.462, 1.887], [10.12, 7.574, 2.861], [6.371, 7.526, 7.527], [9.681, 9.916, 12.559], [7.463, 1.388, 6.952], [12.596, 5.26, 5.751], [9.531, 9.248, 8.785], [9.168, 11.437, 6.056], [8.555, 4.576, 8.387], [12.931, 1.609, 6.653], [2.996, 8.555, 12.698], [0.074, 0.037, 2.496], [11.964, 12.696, 12.97], [13.413, 2.731, 13.298], [0.888, 0.039, 10.161]], "Si": [[3.316, 7.557, 1.22], [5.736, 5.27, 3.185], [11.201, 2.129, 8.087], [11.154, 2.55, 13.385], [7.513, 8.292, 9.351], [2.174, 1.832, 9.578], [3.847, 10.823, 3.333], [11.552, 13.226, 1.64], [7.461, 5.381, 4.858], [6.783, 5.28, 7.113], [9.21, 2.869, 6.983]], "Te": [[5.879, 10.038, 10.294], [7.834, 6.716, 11.273], [5.964, 0.967, 12.735], [10.75, 13.549, 9.425], [13.122, 9.566, 10.872], [10.114, 4.833, 13.451], [4.585, 4.139, 7.653], [2.309, 3.065, 4.856], [4.287, 11.797, 1.055], [1.76, 6.693, 8.853], [12.128, 3.86, 9.649], [2.857, 3.272, 11.516], [5.815, 7.331, 1.659], [7.133, 13.22, 2.928], [9.283, 3.626, 4.533], [5.763, 9.863, 4.621], [0.612, 10.11, 6.851], [2.921, 12.652, 4.858]]}}, "structure_relaxed_by_dft": {"cubic_cell_side_angstrom": 13.553, "positions_angstrom": {"Ge": [[5.198, 11.679, 6.489], [10.423, 0.757, 11.937], [3.262, 5.348, 3.839], [0.635, 0.369, 0.391], [7.563, 8.904, 12.896], [0.929, 7.503, 12.244], [7.461, 12.431, 7.472], [2.348, 7.445, 4.905], [4.113, 10.307, 8.193], [13.548, 7.056, 4.442], [1.995, 11.102, 13.397], [2.485, 9.08, 3.063], [11.11, 5.048, 2.335], [2.599, 8.541, 7.142], [13.379, 6.241, 2.125], [13.226, 8.046, 8.757], [9.394, 13.367, 4.477], [10.703, 8.035, 11.13], [12.75, 3.194, 4.244]], "Sb": [[5.118, 4.191, 10.146], [3.36, 12.005, 10.315], [4.274, 0.52, 8.528], [8.155, 12.945, 12.718], [8.418, 11.85, 9.972], [6.497, 1.653, 9.981], [3.225, 0.963, 2.436], [5.654, 1.883, 3.695], [10.679, 7.054, 6.905], [0.378, 10.298, 2.027], [2.286, 5.348, 1.345], [11.982, 9.075, 5.175], [0.919, 3.408, 7.876], [8.703, 7.661, 4.792]], "Se": [[10.134, 11.632, 2.692], [13.023, 8.192, 0.703], [10.08, 1.667, 1.525], [6.08, 3.657, 1.798], [10.032, 7.303, 2.584], [6.256, 7.49, 7.677], [9.837, 9.72, 12.629], [7.311, 1.222, 6.825], [12.683, 5.232, 5.737], [9.625, 8.94, 8.75], [9.14, 11.499, 6.11], [8.435, 4.465, 8.432], [12.863, 1.641, 6.511], [3.075, 8.774, 12.835], [13.253, 0.171, 2.766], [11.969, 12.71, 13.103], [13.499, 2.687, 13.403], [1.037, 13.252, 10.159]], "Si": [[3.367, 7.698, 1.333], [5.669, 5.315, 3.287], [11.172, 2.191, 8.027], [11.25, 2.603, 13.325], [7.589, 8.102, 9.431], [2.12, 1.626, 9.486], [3.974, 10.881, 3.409], [11.293, 13.271, 1.732], [7.455, 5.39, 4.892], [6.723, 5.286, 7.105], [9.05, 2.715, 7.023]], "Te": [[6.279, 10.01, 10.528], [7.759, 6.598, 11.39], [6.046, 1.202, 12.692], [11.034, 0.059, 9.412], [13.242, 9.566, 10.985], [10.403, 4.925, 13.267], [4.56, 4.043, 7.355], [2.1, 3.046, 4.569], [4.33, 11.912, 1.096], [2.084, 6.795, 9.009], [12.125, 4.037, 9.427], [2.716, 3.344, 11.29], [5.883, 7.426, 1.852], [7.19, 13.308, 2.884], [9.085, 3.445, 4.597], [5.93, 9.943, 4.662], [0.354, 10.099, 7.033], [3.027, 12.834, 4.762]]}}, "run_times": ["a learned potential's quench at 0.5 K/ps in LAMMPS, 4 melts to a run, 4 runs (400 atoms): 4,286 to 5,919 s each on 4 vCPUs (AMD EPYC, Intel Xeon).", "a learned potential's quench of 6 small cells in LAMMPS (80 atoms): 245 s on 4 vCPUs (AMD EPYC).", "r²SCAN-D3 relaxation, 6 runs (78 to 82 atoms): 102 to 338 s each on 16 vCPUs (AMD EPYC, Intel Xeon).", "r²SCAN-D3 single point, 6 runs (78 to 82 atoms): 9 to 19 s each on 16 vCPUs (AMD EPYC, Intel Xeon).", "HSE06 single point, 6 runs (78 to 82 atoms): 27 to 67 s each on 16 vCPUs (AMD EPYC, Intel Xeon)."]}